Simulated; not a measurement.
{"formula": "FrMnCmSe3", "space_group": "Cmcm", "property": "Bader charges", "method": {"name": "r²SCAN+rVV10, with Bader's analysis of the density", "program": "our DFT code", "known_error": "In our tests on over 100 crystals, our DFT code's and VASP's mean charges of an element differed by 0.01 e in the median, and by about 0.3 e at most, in perchlorates, where our DFT code's match a calculation with all the electrons."}, "notes": ["A Bader charge is not an oxidation state: in a salt it's usually smaller, and in an alloy it also counts how the atoms share the space.", "Our own script averages the atoms' charges, and gives any maximum of the density on a bond between two like atoms of a non-metal or metalloid to those atoms.", "The values leave out spin–orbit coupling.", "The remaining notes are on the crystal's structure and ground state.", "Nearly all the compounds of Cm and Fr from which the hull is built are copies of like elements' compounds, so a missing competing phase is likelier than usual.", "Without a U, the gap in r²SCAN+rVV10 of a compound with moments on an open d shell can be several times too narrow.", "r²SCAN+rVV10 can choose the wrong magnetic order, or give one to a crystal that really has none."], "caution": "The crystal's structure or ground state is in some doubt; see the notes after the results.", "values": {"mean_charges_e": {"Fr": 0.81, "Mn": 1.03, "Cm": 1.75, "Se": -1.2}, "mean_basin_volumes_Å3": {"Fr": 42.6, "Mn": 14.5, "Cm": 20.3, "Se": 37.8}}, "structure": {"cell": {"a": 4.242, "b": 16.045, "c": 11.216}, "sites": [["Fr", "4c", 0, 0.2613, 0.25], ["Mn", "4c", 0, 0.5409, 0.25], ["Cm", "4a", 0, 0, 0], ["Se", "4c", 0, 0.9496, 0.25], ["Se", "8f", 0, 0.3812, 0.5581]], "relaxed_in": "r²SCAN+rVV10", "starting_structure": "a guess, made by putting other elements into another crystal's structure, with its cell estimated from like compounds, by learned potentials and a fit to DFT's volumes"}, "ground_state": {"method": "r²SCAN+rVV10", "program": "our DFT code", "energy_above_hull_meV_per_atom": 0, "magnetic_order": "antiferromagnetic"}, "notes_on_the_results": {"notes": ["The remaining notes are on the crystal's structure and ground state.", "In rougher runs, whose k-points may differ, another magnetic order lies only 0.7 meV per Mn or Cm atom above the one that is given, and has a gap in r²SCAN+rVV10 that is about 0.7 eV narrower.", "In its magnetic order, a distortion shifts atoms by up to 0.01 Å, which is averaged out in the structure that is given."]}, "run_times": {"this_property": ["Our DFT code, r²SCAN+rVV10 single point with Bader charges (24 atoms, 72 k-points, spin-polarised): 6.3 min on 16 vCPUs (Intel Xeon)."]}}